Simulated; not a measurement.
{"series": "Adsorption of the compounds MBr4 on Ru(0001), with a full layer of H in fcc hollows", "what_changes": "the central atom M", "about": "These values are gathered from the members' own records, and the series may have further members that aren't given here. A pair of members is compared in the methods that have both. The methods disagree on it if two put it in opposite orders, each by more than any stated margin, and it's otherwise too close to tell if one is within that margin. Signs are counted likewise. A percentage is null where the mean size is within the margin. Agreement between methods doesn't show that they're right.", "quantities": [{"quantity": "adsorption energy, in eV", "methods_and_checks": ["Plane-wave PAW DFT, with one adsorbate in a periodic slab's cell. A learned potential proposed the poses, r²SCAN+rVV10 relaxed the best, and the other functionals took its lowest structure, which they relaxed again on metals and left as it was elsewhere, so another form may be lower in them. Each value is for the lowest structure found in which the adsorbate stays whole, counted from the clean slab and the free adsorbate, and is negative for binding. A member that reacted in every start, or in effect in its lowest structure, is missing. Reactions weren't searched for and no barrier was calculated, so a member with no remark on a lower product may be only metastable too. Members can also differ in their cell, as each one's coverage shows, and unlike surfaces in their slab's thickness and in how fully they're ended."], "members": [{"member": "SiBr4", "note": "1.0 per nm²; no bond to the surface; its class is unchecked against measurements", "r²SCAN+rVV10": -0.53, "rev-vdW-DF2": -0.44, "vdW-DF2": -0.44}, {"member": "TiBr4", "note": "1.0 per nm²; no bond to the surface; its class is unchecked against measurements", "r²SCAN+rVV10": -0.58, "rev-vdW-DF2": -0.48, "vdW-DF2": -0.47}, {"member": "HfBr4", "note": "1.0 per nm²; no bond to the surface; its class is unchecked against measurements", "r²SCAN+rVV10": -0.58, "rev-vdW-DF2": -0.47, "vdW-DF2": -0.47}], "agreement": {"margin": 0.05, "all methods": {"on_each_member's_sign": {"agree": 3, "disagree": 0}, "on_each_pair's_order": {"agree": 0, "disagree": 0, "too_close_to_tell": 3}}, "rev-vdW-DF2 against r²SCAN+rVV10": {"on_each_member's_sign": {"agree": 3, "disagree": 0}, "on_each_pair's_order": {"agree": 0, "disagree": 0, "too_close_to_tell": 3}, "mean_difference": 0.1, "mean_absolute_difference_as_percent_of_the_mean_size": 17.8, "mean_absolute_difference_in_changes_between_members_as_percent_of_their_mean_size": null}, "vdW-DF2 against r²SCAN+rVV10": {"on_each_member's_sign": {"agree": 3, "disagree": 0}, "on_each_pair's_order": {"agree": 0, "disagree": 0, "too_close_to_tell": 3}, "mean_difference": 0.103, "mean_absolute_difference_as_percent_of_the_mean_size": 18.3, "mean_absolute_difference_in_changes_between_members_as_percent_of_their_mean_size": null}}}]}